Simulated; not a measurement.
{"material": "Li2AgIn", "structure_type": "space group F-43m", "space_group": "F-43m (216)", "method": "Plane-wave PAW DFT, on a perfect, fully ordered crystal. r²SCAN, PBEsol and RPBE each relaxed it at 0 K within its space group, and searched its primitive cell for a lower electronic or magnetic state. Each keeps its own lattice. The main method is r²SCAN, whose lattice and moments any further method takes, with no such search. Spin–orbit coupling is left out unless it's named. The values are thermal means at 295 K over the interpolated bands' Fermi surface, of both spins. ρλ is the resistivity times the mean free path if every state has the same path, and at equal specularity and reflection a lower one usually means that walls and grain boundaries cost less. Its mean is that of the mean conductivity. The ballistic conductance is per area of the named plane. Sheets are counted in the double-zone scheme where the space group sticks bands together. A separate HSE06 run did search for a lower state, and the doubts give its result. These values have no lab check of their own.", "conventional_cell_by_method": {"r²SCAN": {"a_A": 6.5448}, "PBEsol": {"a_A": 6.4837}, "RPBE": {"a_A": 6.699}}, "primitive_cell_in_r²SCAN": {"vectors_A": [[0.0, 3.2724, 3.2724], [3.2724, 0.0, 3.2724], [3.2724, 3.2724, 0.0]], "fractional_sites": [["Li", 0.0, 0.0, 0.0], ["Li", 0.25, 0.25, 0.25], ["Ag", 0.5, 0.5, 0.5], ["In", 0.75, 0.75, 0.75]]}, "by_method": {"r²SCAN": {"rho_lambda_1e-16_ohm_m2": 9.79, "ballistic_conductance_1e15_S_m2": {"(001)": 0.774, "(110)": 0.752, "(111)": 0.775, "mean over all planes": 0.766}, "area_of_both_spins_per_A2": 31.2, "mean_speed_1e5_m_s": 11.3, "states_per_eV_and_atom": 0.309}, "PBEsol": {"rho_lambda_1e-16_ohm_m2": 9.59, "ballistic_conductance_1e15_S_m2": {"(001)": 0.79, "(110)": 0.767, "(111)": 0.79, "mean over all planes": 0.782}, "area_of_both_spins_per_A2": 31.9, "mean_speed_1e5_m_s": 10.9, "states_per_eV_and_atom": 0.32}, "RPBE": {"rho_lambda_1e-16_ohm_m2": 10.3, "ballistic_conductance_1e15_S_m2": {"(001)": 0.733, "(110)": 0.712, "(111)": 0.734, "mean over all planes": 0.726}, "area_of_both_spins_per_A2": 29.6, "mean_speed_1e5_m_s": 10.4, "states_per_eV_and_atom": 0.344}, "r²SCAN with spin–orbit coupling": {"rho_lambda_1e-16_ohm_m2": 9.83, "ballistic_conductance_1e15_S_m2": {"(001)": 0.769, "(110)": 0.749, "(111)": 0.773, "mean over all planes": 0.763}, "area_of_both_spins_per_A2": 31.1, "mean_speed_1e5_m_s": 11.2, "states_per_eV_and_atom": 0.31}, "LAK": {"rho_lambda_1e-16_ohm_m2": 9.67, "ballistic_conductance_1e15_S_m2": {"(001)": 0.782, "(110)": 0.76, "(111)": 0.786, "mean over all planes": 0.776}, "area_of_both_spins_per_A2": 31.6, "mean_speed_1e5_m_s": 11.7, "states_per_eV_and_atom": 0.303}, "TASK": {"rho_lambda_1e-16_ohm_m2": 9.84, "ballistic_conductance_1e15_S_m2": {"(001)": 0.771, "(110)": 0.748, "(111)": 0.77, "mean over all planes": 0.762}, "area_of_both_spins_per_A2": 31.1, "mean_speed_1e5_m_s": 12.1, "states_per_eV_and_atom": 0.289}, "HSE06": {"rho_lambda_1e-16_ohm_m2": 9.73, "ballistic_conductance_1e15_S_m2": {"(001)": 0.778, "(110)": 0.755, "(111)": 0.78, "mean over all planes": 0.771}, "area_of_both_spins_per_A2": 31.4, "mean_speed_1e5_m_s": 12.4, "states_per_eV_and_atom": 0.285}}, "mean_rho_lambda": {"range_across_methods_as_percent_of_their_mean": 7.5, "over_copper's_in_the_same_functional": {"r²SCAN": 1.49, "PBEsol": 1.47, "RPBE": 1.49, "r²SCAN with spin–orbit coupling": 1.49, "LAK": 1.47, "TASK": 1.5, "HSE06": 1.48}}, "sheets_in_r²SCAN_at_0_K_with_at_least_1_percent_of_the_area": [{"copies": 1, "form": "open", "percent_of_the_area": 44.0, "mean_speed_1e5_m_s": 12.2}, {"copies": 1, "form": "open", "percent_of_the_area": 43.0, "mean_speed_1e5_m_s": 9.43}, {"copies": 1, "form": "closed, around holes", "percent_of_the_area": 13.0, "mean_speed_1e5_m_s": 14.5}], "percent_of_the_projected_states_within_0.1_eV_of_the_Fermi_level_in_r²SCAN": {"Li s": 6, "Li p": 6, "Ag s": 4, "Ag p": 4, "Ag d": 5, "In s": 4, "In p": 70}, "notes_on_the_results": {"doubts": ["In HSE06 the program warned of a possible lower state, with a gap or unpaired spins, though true metals can get that warning too. A search of the primitive cell found none."]}, "run_times": ["r²SCAN relaxation of the crystal, with a search for lower electronic states, in the DFT code (4 atoms): 19 s on 32 vCPUs (AMD EPYC).", "PBEsol relaxation of the crystal, with a search for lower electronic states, in the DFT code (4 atoms): 19 s on 32 vCPUs (AMD EPYC).", "RPBE relaxation of the crystal, with a search for lower electronic states, in the DFT code (4 atoms): 20 s on 32 vCPUs (AMD EPYC).", "r²SCAN Fermi surface, in the DFT code (4 atoms): 27 s on 16 vCPUs (Intel Xeon).", "PBEsol Fermi surface, in the DFT code (4 atoms): 8 s on 16 vCPUs (Intel Xeon).", "RPBE Fermi surface, in the DFT code (4 atoms): 9 s on 16 vCPUs (Intel Xeon).", "r²SCAN with spin–orbit coupling Fermi surface, in the DFT code (4 atoms): 17 s on 16 vCPUs (Intel Xeon).", "LAK Fermi surface, in the DFT code (4 atoms): 11 s on 16 vCPUs (Intel Xeon).", "TASK Fermi surface, in the DFT code (4 atoms): 19 s on 16 vCPUs (Intel Xeon).", "HSE06 Fermi surface, in the DFT code (4 atoms): 20 s on 16 vCPUs (Intel Xeon 6975P-C).", "HSE06 Fermi surface after a search for lower electronic states, in the DFT code (4 atoms): 84 s on 16 vCPUs (Intel Xeon)."]}